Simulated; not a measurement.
{"title": "Ordered monolayers of R–SiMe₂(NMe₂) (R = undec-10-enyl) on hydroxylated α-Al₂O₃(0001), with 15.3 bridging OH per nm²", "method": "Plane-wave PAW DFT in VASP 6.6.1, at 0 K with no vibrations. rev-vdW-DF2 relaxed the structures, and r²SCAN+rVV10, optB88-vdW and BEEF-vdW are single points on those. The three vdW-DFs use VASP's recommended PAW datasets at 500 eV, and r²SCAN+rVV10 harder ones at 600 eV. The single points have real-space projectors, a dipole correction and on a metal a finer mesh of k-points than the relaxations. Smearing is Gaussian, of 0.15 eV on a metal and otherwise 0.03, and energies are extrapolated to none. At each density, rigid molecules with extended chains were packed from random starts, the learned potential PET-MAD-S with D3 relaxed and varied the best of those, and DFT relaxed the lowest few. The free molecule is the lowest of up to four conformers, with its chain extended.", "known_errors": "This kind of calculation missed our marks against measured monolayers, each of which was compared at its measured density, or else at the one with the lowest energy per molecule. For 33 layers the change of work function was off by 0.5 to 0.6 eV (69 to 87%, by the functional), mostly too negative, which is about as poor as guessing one value. Only 8 of those were measured from a clean face, and there rev-vdW-DF2 was off by 0.4 eV (56%). The tilts of 22 were off by 23° (109%), mostly too large. The thicknesses of 13 were off by 18%, and the densities of 18 by 19%, both mostly too small. The energies are unchecked. A second, harder search of 55 random layers found a packing over 0.1 eV lower for 3 of them, by up to 0.3 eV (16%). It moved their changes of work function, which depend strongly on the packing, by about 0.14 eV (12%) on average, and by up to 1.6 eV. Finer k-points moved 16 layers' energies by at most 0.02 eV (0.3% on average). The layer is a perfect crystal with at most three molecules in its cell, on a flat face. So small a cell can space the heads unevenly, which overstates a layer's crowding. A real layer has disordered chains, domains and pinholes, and may rebuild the face, as thiolates do on Cu, Ag and Au by binding adatoms. The search started from the stated form of the head, with acidic protons free to move, so another form may be lower. No barrier to forming the layer, or to its falling apart, was calculated. The energies leave out the entropy that a gas loses on binding, and any solvent, so they don't by themselves say which density forms. ", "face": {"name": "hydroxylated α-Al₂O₃(0001), with 15.3 bridging OH per nm²", "made": "The slab was cut from the bulk crystal, with 4 Al–O₃–Al layers, of which the lowest is held. Each outer Al was replaced by three H. Its back is bare and relaxed. It keeps the lattice constants of r²SCAN+rVV10, and was relaxed again in each layer's own cell."}, "molecule": {"formula": "C₁₅H₃₃NSi", "smiles": "CN(C)[Si](C)(C)CCCCCCCCCC=C", "R": "undec-10-enyl"}, "equation": "O–H* + R–SiMe₂(NMe₂) → O–SiMe₂R* + HNMe₂", "notation": "* marks what is on the face, and a negative energy is downhill from the clean face and the gas. A tilt is from the face's normal, and the thickness runs from the clean face's highest atom to each molecule's highest, both other than H, and is averaged over the cell's molecules. The change of work function is that of the vacuum level over the face, against that under the slab. It leaves out band bending.", "layers": [{"molecules_per_nm²": 3.41, "area_per_molecule_Å²": 29.3, "molecules_in_the_cell": 2, "k_points": "3×3", "energy_of_the_equation_per_molecule_eV": {"rev-vdW-DF2": -0.08, "r²SCAN+rVV10": -0.16, "optB88-vdW": -0.51, "BEEF-vdW": 0.55}, "energy_per_area_in_rev-vdW-DF2_eV_per_nm²": -0.3, "change_of_work_function_eV": {"rev-vdW-DF2": 0.75, "r²SCAN+rVV10": 0.82, "optB88-vdW": 0.76, "BEEF-vdW": 0.79}, "tilt_of_each_tail_degrees": [43, 50], "thickness_Å": 11.6, "gauche_bonds_within_the_cell's_tails": 0, "each_molecule's_bonds_to_the_face_Å": ["Si–O 1.68", "Si–O 1.68"], "packings_relaxed_with_the_potential": 80, "DFT's_other_packings_above_it_eV_per_molecule": [0.01, 0.06]}, {"molecules_per_nm²": 2.56, "area_per_molecule_Å²": 39.1, "molecules_in_the_cell": 2, "k_points": "2×2", "energy_of_the_equation_per_molecule_eV": {"rev-vdW-DF2": -0.94, "r²SCAN+rVV10": -0.97, "optB88-vdW": -1.37, "BEEF-vdW": -0.65}, "energy_per_area_in_rev-vdW-DF2_eV_per_nm²": -2.4, "change_of_work_function_eV": {"rev-vdW-DF2": 0.41, "r²SCAN+rVV10": 0.47, "optB88-vdW": 0.42, "BEEF-vdW": 0.46}, "tilt_of_each_tail_degrees": [55, 52], "thickness_Å": 10.0, "gauche_bonds_within_the_cell's_tails": 0, "each_molecule's_bonds_to_the_face_Å": ["Si–O 1.68", "Si–O 1.67"], "packings_relaxed_with_the_potential": 80, "DFT's_other_packings_above_it_eV_per_molecule": [0.08, 0.08]}, {"molecules_per_nm²": 2.04, "area_per_molecule_Å²": 48.9, "molecules_in_the_cell": 2, "k_points": "2×2", "energy_of_the_equation_per_molecule_eV": {"rev-vdW-DF2": -1.0, "r²SCAN+rVV10": -1.05, "optB88-vdW": -1.43, "BEEF-vdW": -0.6}, "energy_per_area_in_rev-vdW-DF2_eV_per_nm²": -2.0, "change_of_work_function_eV": {"rev-vdW-DF2": 0.52, "r²SCAN+rVV10": 0.57, "optB88-vdW": 0.53, "BEEF-vdW": 0.54}, "tilt_of_each_tail_degrees": [59, 64], "thickness_Å": 8.4, "gauche_bonds_within_the_cell's_tails": 1, "each_molecule's_bonds_to_the_face_Å": ["Si–O 1.67", "Si–O 1.68"], "packings_relaxed_with_the_potential": 80, "DFT's_other_packings_above_it_eV_per_molecule": [0.08, 0.08]}], "between_the_densities": {"molecules_per_nm²_with_the_lowest_energy_per_molecule": {"rev-vdW-DF2": 2.04, "r²SCAN+rVV10": 2.04, "optB88-vdW": 2.04, "BEEF-vdW": 2.56}, "one_density_is_within_0.05_eV_of_the_lowest_in_every_method": true, "energy_of_each_added_molecule_eV": {"from 2.04 to 2.56 per nm²": {"rev-vdW-DF2": -0.7, "r²SCAN+rVV10": -0.7, "optB88-vdW": -1.1, "BEEF-vdW": -0.8}, "from 2.56 to 3.41 per nm²": {"rev-vdW-DF2": 2.5, "r²SCAN+rVV10": 2.3, "optB88-vdW": 2.1, "BEEF-vdW": 4.2}}, "note": "An added molecule's energy is a small difference between two layers, which magnifies their errors several times."}, "structure_of_one_layer": {"molecules_per_nm²": 2.56, "cell_Å": [[-8.983, 3.112, 0.0], [-2.695, -7.779, 0.0], [0.0, 0.0, 42.0]], "atoms_Å": ["Al -8.08 -1.56 1.00 held", "O -5.17 -2.52 1.14 held", "O -4.21 -0.10 1.14 held", "O -6.79 -0.49 1.14 held", "Al -7.19 1.04 2.00 held", "Al -5.39 -1.04 2.30", "O -7.47 2.48 3.30", "O -8.30 0.07 3.32", "O -5.79 0.55 3.30", "Al -8.08 -1.56 4.19", "Al -7.19 1.03 4.65", "O -8.73 1.67 5.54", "O -6.96 -0.61 5.54", "O -5.88 2.04 5.47", "Al -5.38 -1.03 6.47", "Al -7.20 -6.20 6.75", "O -5.66 0.47 7.63", "H -5.38 0.23 8.53", "O -6.60 -1.96 7.88", "O -3.99 -1.56 7.67", "H -3.26 -0.89 7.67", "Al -3.59 -3.11 1.00 held", "O -9.66 -0.97 1.14 held", "O -8.71 1.45 1.14 held", "O -2.29 -2.04 1.14 held", "Al -2.69 -0.52 2.00 held", "Al -0.90 -2.59 2.30", "O -2.97 0.93 3.30", "O -3.81 -1.49 3.30", "O -1.29 -1.00 3.30", "Al -3.58 -3.11 4.17", "Al -2.70 -0.51 4.64", "O -4.22 0.12 5.50", "O -2.46 -2.13 5.51", "O -1.39 0.47 5.52", "Al -9.87 0.49 6.44", "Al -2.73 -7.77 6.82", "O -1.08 -1.04 7.94", "O -2.07 -3.57 7.56", "H -1.92 -3.36 8.50", "O -8.51 0.00 7.66", "H -7.76 0.64 7.67", "Al -4.49 1.56 1.00 held", "O -4.27 -7.19 1.14 held", "O -3.32 -4.77 1.14 held", "O -5.89 -5.15 1.14 held", "Al -6.29 -3.63 2.00 held", "Al -4.49 -5.71 2.30", "O -6.57 -2.18 3.30", "O -7.40 -4.60 3.29", "O -4.89 -4.10 3.29", "Al -4.49 1.55 4.17", "Al -6.28 -3.63 4.64", "O -7.79 -2.99 5.52", "O -6.07 -5.26 5.48", "O -5.00 -2.62 5.52", "Al -4.48 -5.70 6.41", "Al -3.61 -3.08 6.74", "O -4.76 -4.21 7.61", "H -4.42 -4.49 8.48", "O -5.66 -6.68 7.60", "H -5.50 -6.45 8.53", "O -3.09 -6.20 7.67", "H -2.31 -5.59 7.66", "Al 0.00 0.00 1.00 held", "O -8.76 -5.63 1.14 held", "O -7.81 -3.21 1.14 held", "O -10.38 -3.60 1.14 held", "Al -1.80 -5.19 2.00 held", "Al -8.98 -4.15 2.30", "O -2.07 -3.73 3.29", "O -2.92 -6.16 3.30", "O -9.38 -2.56 3.30", "Al -8.98 3.11 4.19", "Al -1.79 -5.19 4.64", "O -3.32 -4.54 5.47", "O -10.57 -3.71 5.49", "O -9.46 -1.09 5.50", "Al -8.99 -4.15 6.40", "Al -8.08 -1.55 6.81", "O -9.28 -2.66 7.62", "H -9.01 -2.95 8.51", "O -10.12 -5.14 7.56", "H -9.88 -5.05 8.49", "O -7.60 -4.67 7.66", "H -6.82 -4.06 7.65", "Si -6.51 -2.07 9.56", "C -5.38 -0.80 10.38", "C -8.18 -1.72 10.37", "C -5.89 -3.72 10.26", "C -6.26 -3.99 11.73", "C -7.55 -4.79 11.93", "C -7.70 -5.29 13.37", "C -8.75 -6.37 13.59", "C -8.54 -7.12 14.91", "C -9.33 -8.42 15.02", "C -8.94 -9.27 16.23", "C -9.45 -10.71 16.12", "C -9.05 -11.59 17.26", "C -8.29 -12.68 17.15", "H -5.26 -1.11 11.43", "H -4.38 -0.79 9.93", "H -5.79 0.22 10.41", "H -8.95 -2.50 10.29", "H -8.58 -0.79 9.94", "H -8.01 -1.56 11.45", "H -6.26 -4.57 9.65", "H -4.79 -3.71 10.17", "H -5.45 -4.57 12.20", "H -6.32 -3.05 12.32", "H -7.52 -5.67 11.25", "H -8.44 -4.21 11.63", "H -6.72 -5.70 13.68", "H -7.89 -4.43 14.04", "H -8.70 -7.10 12.76", "H -9.77 -5.93 13.56", "H -7.46 -7.37 14.99", "H -8.75 -6.46 15.77", "H -10.42 -8.21 15.04", "H -9.16 -9.01 14.10", "H -7.84 -9.29 16.31", "H -9.32 -8.80 17.16", "H -10.56 -10.69 16.03", "H -9.07 -11.15 15.18", "H -9.41 -11.28 18.25", "H -8.01 -13.28 18.01", "H -7.92 -13.01 16.17", "Si -1.02 -0.98 9.61", "C 0.72 -0.93 10.35", "C -1.81 0.53 10.42", "C -1.88 -2.50 10.37", "C -1.79 -2.72 11.90", "C -2.37 -4.10 12.25", "C -2.15 -4.61 13.67", "C -2.76 -6.00 13.86", "C -2.49 -6.67 15.20", "C -3.27 -7.97 15.36", "C -2.98 -8.72 16.66", "C -3.86 -9.97 16.82", "C -3.59 -10.74 18.08", "C -3.27 -12.04 18.13", "H 0.64 -1.09 11.44", "H 1.40 -1.70 9.96", "H 1.18 0.07 10.23", "H -2.90 0.63 10.28", "H -1.31 1.46 10.09", "H -1.65 0.44 11.51", "H -2.95 -2.49 10.07", "H -1.44 -3.41 9.95", "H -0.73 -2.68 12.22", "H -2.32 -1.93 12.45", "H -1.94 -4.84 11.55", "H -3.46 -4.09 12.04", "H -1.06 -4.65 13.88", "H -2.58 -3.90 14.41", "H -2.40 -6.66 13.05", "H -3.86 -5.92 13.71", "H -1.40 -6.87 15.30", "H -2.75 -5.98 16.03", "H -4.36 -7.74 15.31", "H -3.06 -8.63 14.50", "H -1.92 -9.02 16.69", "H -3.14 -8.05 17.53", "H -4.92 -9.65 16.82", "H -3.74 -10.63 15.95", "H -3.65 -10.17 19.01", "H -3.08 -12.55 19.07", "H -3.21 -12.64 17.22"]}, "run_times": ["rev-vdW-DF2 relaxation of a molecule in VASP, with the learned potential PET-MAD-S choosing the steps, 4 runs (50 atoms): 530 to 853 s each on 32 vCPUs (AMD EPYC, Intel Xeon).", "single points of a molecule in VASP, in rev-vdW-DF2, optB88-vdW, BEEF-vdW (50 atoms): 596 s on 32 vCPUs (AMD EPYC).", "single points of a molecule in VASP, in r²SCAN+rVV10 (50 atoms): 603 s on 32 vCPUs (AMD EPYC).", "rev-vdW-DF2 relaxation of a molecule in VASP, with the learned potential PET-MAD-S choosing the steps (10 atoms): 458 s on 8 vCPUs (AMD EPYC).", "single points of a molecule in VASP, in rev-vdW-DF2, optB88-vdW, BEEF-vdW (10 atoms): 708 s on 8 vCPUs (AMD EPYC).", "single points of a molecule in VASP, in r²SCAN+rVV10 (10 atoms): 599 s on 8 vCPUs (AMD EPYC).", "search over packings with the learned potential PET-MAD-S and D3, 3 runs (146 to 190 atoms): 1,359 to 1,696 s each on 32 vCPUs (AMD EPYC, Intel Xeon).", "rev-vdW-DF2 relaxation in VASP, with the learned potential PET-MAD-S choosing the steps, 16 runs (66 to 190 atoms): 664 to 3,573 s each on 32 vCPUs (AMD EPYC, Intel Xeon).", "single points in VASP, in rev-vdW-DF2, optB88-vdW, BEEF-vdW, 6 runs (66 to 190 atoms): 814 to 1,593 s each on 32 vCPUs (AMD EPYC, Intel Xeon).", "single points in VASP, in r²SCAN+rVV10, 6 runs (66 to 190 atoms): 854 to 3,231 s each on 32 vCPUs (AMD EPYC, Intel Xeon).", "single points in VASP, in rev-vdW-DF2, with spin, 3 runs (146 to 190 atoms): 724 to 1,513 s each on 32 vCPUs (AMD EPYC)."]}